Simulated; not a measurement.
{"series": "Pairs of an interstitial H with a defect on a site of La in hexagonal La2O3, at the charge 0", "what_changes": "the partner", "about": "These values are gathered from the members' own records, and the series may have further members that aren't given here. A pair of members is compared in the methods that have both. The methods disagree on it if two put it in opposite orders, each by more than any stated margin, and it's otherwise too close to tell if one is within that margin. Signs are counted likewise. A percentage is null where the mean size is within the margin. Agreement between methods doesn't show that they're right.", "quantities": [{"quantity": "the relaxation volume, in Å³", "methods_and_checks": ["Plane-wave PAW DFT, from supercells' stresses, with each method on its own lattice. Against measurements, and as a share of their mean size, HSE06 missed the volumes of 12 dopants in Si, Ge, GaAs and diamond by 20% on average, the pressure shifts of 16 levels in Si, Ge, GaAs and InP by 19%, and the traceless dipoles of 6 defects in Si and diamond by 26%, with every clear sign right. Most of those levels' shifts are largely the band's own. No other host was checked, and so no oxide or nitride."], "members": [{"member": "Hf on a site of La", "HSE06": 2.2, "DD-r²SCAN": 0.3, "r²SCAN": 0.5}, {"member": "Si on a site of La", "HSE06": 0.3, "DD-r²SCAN": -1.4, "r²SCAN": -1.4}, {"member": "Sr on a site of La", "HSE06": 6.0, "DD-r²SCAN": 5.1, "r²SCAN": 5.2}, {"member": "Zr on a site of La", "HSE06": 3.4, "DD-r²SCAN": 1.2, "r²SCAN": 1.5}], "agreement": {"margin": 0.7, "all methods": {"on_each_member's_sign": {"agree": 2, "disagree": 0, "too_close_to_tell": 2}, "on_each_pair's_order": {"agree": 6, "disagree": 0}}, "DD-r²SCAN against HSE06": {"on_each_member's_sign": {"agree": 2, "disagree": 0, "too_close_to_tell": 2}, "on_each_pair's_order": {"agree": 6, "disagree": 0}, "mean_difference": -1.68, "mean_absolute_difference_as_percent_of_the_mean_size": 56.3, "mean_absolute_difference_in_changes_between_members_as_percent_of_their_mean_size": 22.4}, "r²SCAN against HSE06": {"on_each_member's_sign": {"agree": 2, "disagree": 0, "too_close_to_tell": 2}, "on_each_pair's_order": {"agree": 6, "disagree": 0}, "mean_difference": -1.52, "mean_absolute_difference_as_percent_of_the_mean_size": 51.3, "mean_absolute_difference_in_changes_between_members_as_percent_of_their_mean_size": 18.0}}}]}